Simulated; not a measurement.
{"series": "Guests at the (10-13)[1-210] symmetric tilt boundary of Ru (hcp)", "what_changes": "the guest", "about": "These values are gathered from the members' own records, and the series may have further members that aren't given here. A pair of members is compared in the methods that have both. The methods disagree on it if two put it in opposite orders, each by more than any stated margin, and it's otherwise too close to tell if one is within that margin. Signs are counted likewise. A percentage is null where the mean size is within the margin. Agreement between methods doesn't show that they're right.", "quantities": [{"quantity": "segregation energy, in eV: the guest's lowest form at the boundary less its lowest in the bulk, so negative where it's bound", "methods_and_checks": [{"for": ["H", "B", "C", "N", "O", "F", "Mg", "Al", "Si", "P", "S", "Cl", "Ti", "Ni", "Cu", "Zn", "Ge", "Zr", "Nb", "Mo", "Ag", "In", "Sn", "Ta", "W"], "about": "r²SCAN relaxations, from a learned potential's search, with the other methods as single points on those structures, scaled to their own lattices. They're at 0 K, with one guest in a small periodic cell. In our tests on 14 cases in metals, twice the area moved the lowest segregation energy by 0.04 eV on average (6% of the mean size, and at most 0.20 eV), and the change in the work of separation by 0.05 eV on average (5% of the mean size, and at most 0.39 eV). Harder searches on other potentials found a form over 0.05 eV lower, in the bulk or at the boundary, in none of 40 random cases, and on the faces in 1 of 40. This sort missed its lab check, of segregation energies in metals. Differences between guests' enthalpies in one metal were off by 0.43 eV, or 139% of their measured size. The median of three of our higher-energy boundaries stood for a polycrystal. Ours is the lowest site's energy at 0 K, while a measurement is made hot, and averages over many sites."}, {"for": ["Mn", "Co"], "about": "r²SCAN relaxations, from a learned potential's search, with the other methods as single points on those structures, scaled to their own lattices. They're at 0 K, with one guest in a small periodic cell. In our tests on 14 cases in metals, twice the area moved the lowest segregation energy by 0.04 eV on average (6% of the mean size, and at most 0.20 eV), and the change in the work of separation by 0.05 eV on average (5% of the mean size, and at most 0.39 eV). Harder searches on other potentials found a form over 0.05 eV lower, in the bulk or at the boundary, in none of 40 random cases, and on the faces in 1 of 40. This sort missed its lab check, of segregation energies in metals. Differences between guests' enthalpies in one metal were off by 0.43 eV, or 139% of their measured size. The median of three of our higher-energy boundaries stood for a polycrystal. Ours is the lowest site's energy at 0 K, while a measurement is made hot, and averages over many sites."}], "members": [{"member": "H", "r²SCAN": -0.24, "PBEsol": -0.26, "RPBE": -0.22}, {"member": "B", "r²SCAN": -1.98, "PBEsol": -2.07, "RPBE": -1.81}, {"member": "C", "r²SCAN": -1.34, "PBEsol": -1.43, "RPBE": -1.19}, {"member": "N", "r²SCAN": -1.35, "PBEsol": -1.34, "RPBE": -1.26}, {"member": "O", "r²SCAN": -1.08, "PBEsol": -1.16, "RPBE": -0.97}, {"member": "F", "r²SCAN": -1.56, "PBEsol": -1.54, "RPBE": -1.46}, {"member": "Mg"}, {"member": "Al"}, {"member": "Si", "r²SCAN": -0.7, "PBEsol": -0.72}, {"member": "P", "r²SCAN": -1.11, "PBEsol": -1.08, "RPBE": -1.03}, {"member": "S", "r²SCAN": -1.39, "PBEsol": -1.35, "RPBE": -1.25}, {"member": "Cl", "r²SCAN": -1.41, "PBEsol": -1.33, "RPBE": -1.25}, {"member": "Ti", "r²SCAN": -0.43, "PBEsol": -0.44, "RPBE": -0.41}, {"member": "Mn", "r²SCAN": -0.32, "PBEsol": -0.18, "RPBE": -0.24}, {"member": "Co", "r²SCAN": -0.36, "PBEsol": -0.27, "RPBE": -0.26}, {"member": "Ni", "r²SCAN": -0.45, "PBEsol": -0.45, "RPBE": -0.41}, {"member": "Cu"}, {"member": "Zn"}, {"member": "Ge", "r²SCAN": -0.77, "PBEsol": -0.79}, {"member": "Zr", "r²SCAN": -0.98, "PBEsol": -1.0, "RPBE": -0.91}, {"member": "Nb", "r²SCAN": -0.59, "RPBE": -0.54}, {"member": "Mo", "r²SCAN": -0.27, "PBEsol": -0.28, "RPBE": -0.23}, {"member": "Ag"}, {"member": "In"}, {"member": "Sn", "r²SCAN": -0.82, "PBEsol": -0.85, "RPBE": -0.78}, {"member": "Ta", "r²SCAN": -0.58, "PBEsol": -0.61, "RPBE": -0.54}, {"member": "W", "r²SCAN": -0.28, "PBEsol": -0.31, "RPBE": -0.25}]}, {"quantity": "change in the ideal work of separation, in eV for each guest, when the boundary is parted into two free faces, with the guest in its lowest form on or just under either face", "methods_and_checks": [{"for": ["H", "B", "C", "N", "O", "F", "Mg", "Al", "Si", "P", "S", "Cl", "Ti", "Ni", "Cu", "Zn", "Ge", "Zr", "Nb", "Mo", "Ag", "In", "Sn", "Ta", "W"], "about": "r²SCAN relaxations, from a learned potential's search, with the other methods as single points on those structures, scaled to their own lattices. They're at 0 K, with one guest in a small periodic cell. In our tests on 14 cases in metals, twice the area moved the lowest segregation energy by 0.04 eV on average (6% of the mean size, and at most 0.20 eV), and the change in the work of separation by 0.05 eV on average (5% of the mean size, and at most 0.39 eV). Harder searches on other potentials found a form over 0.05 eV lower, in the bulk or at the boundary, in none of 40 random cases, and on the faces in 1 of 40. This sort passed its lab check, of the sign of a guest's effect on cohesion in metals. Most of those measurements are loose, and the size of the change is unchecked."}, {"for": ["Mn", "Co"], "about": "r²SCAN relaxations, from a learned potential's search, with the other methods as single points on those structures, scaled to their own lattices. They're at 0 K, with one guest in a small periodic cell. In our tests on 14 cases in metals, twice the area moved the lowest segregation energy by 0.04 eV on average (6% of the mean size, and at most 0.20 eV), and the change in the work of separation by 0.05 eV on average (5% of the mean size, and at most 0.39 eV). Harder searches on other potentials found a form over 0.05 eV lower, in the bulk or at the boundary, in none of 40 random cases, and on the faces in 1 of 40. This sort passed its lab check, of the sign of a guest's effect on cohesion in metals. Most of those measurements are loose, and the size of the change is unchecked."}], "members": [{"member": "H", "note": "In r²SCAN, on the faces, the cell without the guest is magnetic, which may be an artefact.", "r²SCAN": -0.7, "PBEsol": -0.58}, {"member": "B", "note": "In r²SCAN, on the faces, the cell without the guest is magnetic, which may be an artefact.", "r²SCAN": 0.11, "PBEsol": 0.16, "RPBE": 0.19}, {"member": "C", "note": "In r²SCAN, on the faces, the cell without the guest is magnetic, which may be an artefact.", "r²SCAN": -0.37, "PBEsol": -0.27, "RPBE": -0.34}, {"member": "N", "note": "In r²SCAN, on the faces, the cell without the guest is magnetic, which may be an artefact.", "r²SCAN": -1.29, "PBEsol": -1.22, "RPBE": -1.41}, {"member": "O", "note": "In r²SCAN, on the faces, the cell without the guest is magnetic, which may be an artefact.", "r²SCAN": -3.25, "PBEsol": -3.36, "RPBE": -3.43}, {"member": "F", "note": "In r²SCAN, on the faces, the cell without the guest is magnetic, which may be an artefact.", "r²SCAN": -3.94, "PBEsol": -4.21, "RPBE": -3.99}, {"member": "Mg", "note": "In r²SCAN, on the faces, the cell without the guest is magnetic, which may be an artefact.", "r²SCAN": -1.48, "PBEsol": -1.67, "RPBE": -1.3}, {"member": "Al", "note": "In r²SCAN, on the faces, the cell without the guest is magnetic, which may be an artefact.", "PBEsol": -0.84}, {"member": "Si", "note": "In r²SCAN, on the faces, the cell without the guest is magnetic, which may be an artefact.", "r²SCAN": -0.89, "RPBE": -0.78}, {"member": "P", "note": "In r²SCAN, on the faces, the cell without the guest is magnetic, which may be an artefact.", "r²SCAN": -2.1, "PBEsol": -2.0, "RPBE": -1.98}, {"member": "S", "note": "In r²SCAN, on the faces, the cell without the guest is magnetic, which may be an artefact.", "r²SCAN": -3.54, "PBEsol": -3.44, "RPBE": -3.37}, {"member": "Cl", "note": "In r²SCAN, on the faces, the cell without the guest is magnetic, which may be an artefact.", "r²SCAN": -5.16, "PBEsol": -4.93, "RPBE": -5.06}, {"member": "Ti", "note": "In r²SCAN, on the faces, the cell without the guest is magnetic, which may be an artefact.", "r²SCAN": -0.14, "PBEsol": -0.26, "RPBE": -0.09}, {"member": "Mn", "note": "In r²SCAN, on the faces, the cell without the guest is magnetic, which may be an artefact.", "r²SCAN": -0.69, "PBEsol": -0.24, "RPBE": -0.37}, {"member": "Co", "note": "In r²SCAN, on the faces, the cell without the guest is magnetic, which may be an artefact.", "r²SCAN": -0.44, "PBEsol": -0.19, "RPBE": -0.25}, {"member": "Ni", "note": "In r²SCAN, on the faces, the cell without the guest is magnetic, which may be an artefact.", "r²SCAN": -0.34, "PBEsol": -0.4, "RPBE": -0.38}, {"member": "Cu", "note": "In r²SCAN, on the faces, the cell without the guest is magnetic, which may be an artefact.", "r²SCAN": -0.72, "PBEsol": -0.79, "RPBE": -0.76}, {"member": "Zn", "note": "In r²SCAN, on the faces, the cell without the guest is magnetic, which may be an artefact.", "r²SCAN": -1.03, "PBEsol": -1.13, "RPBE": -1.05}, {"member": "Ge", "note": "In r²SCAN, on the faces, the cell without the guest is magnetic, which may be an artefact.", "r²SCAN": -1.49, "PBEsol": -1.48, "RPBE": -1.39}, {"member": "Zr", "note": "In r²SCAN, on the faces, the cell without the guest is magnetic, which may be an artefact.", "PBEsol": -0.78, "RPBE": -0.5}, {"member": "Nb", "note": "In r²SCAN, on the faces, the cell without the guest is magnetic, which may be an artefact.", "r²SCAN": 0.07, "PBEsol": 0.01, "RPBE": 0.15}, {"member": "Mo", "note": "In r²SCAN, on the faces, the cell without the guest is magnetic, which may be an artefact.", "r²SCAN": 0.02, "PBEsol": 0.03, "RPBE": 0.02}, {"member": "Ag", "note": "In r²SCAN, on the faces, the cell without the guest is magnetic, which may be an artefact.", "r²SCAN": -1.65, "PBEsol": -1.63, "RPBE": -1.74}, {"member": "In", "note": "In r²SCAN, on the faces, the cell without the guest is magnetic, which may be an artefact.", "r²SCAN": -1.91, "PBEsol": -2.02, "RPBE": -1.84}, {"member": "Sn", "note": "In r²SCAN, on the faces, the cell without the guest is magnetic, which may be an artefact.", "r²SCAN": -2.08, "PBEsol": -2.15, "RPBE": -1.94}, {"member": "Ta", "note": "In r²SCAN, on the faces, the cell without the guest is magnetic, which may be an artefact.", "r²SCAN": 0.21, "PBEsol": 0.18, "RPBE": 0.21}, {"member": "W", "note": "In r²SCAN, on the faces, the cell without the guest is magnetic, which may be an artefact.", "r²SCAN": 0.02, "PBEsol": 0.05, "RPBE": 0.02}]}]}